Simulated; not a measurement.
{"material": "amorphous As₃₃Ga₁₃S₄₁.₆Se₁₂.₄", "family": "chalcogenide glasses", "design": {"Ge": 0, "As": 33, "Sb": 0, "Si": 0, "Ga": 13, "chalcogens": {"S": 77, "Se": 23}}, "nominal_atomic_percent": {"As": 33, "Ga": 13, "S": 41.58, "Se": 12.42}, "method": "One small cell of this glass, which a learned potential quenched from the melt. r²SCAN-D3 in the DFT code relaxed the atoms without spin, in a cell whose volume the potential had set, and HSE06 was run on the result. A gap lies between a cell's highest filled and lowest empty levels at Γ. The gap without tail states leaves about four orbitals per hundred atoms out of each band. The formation energy is from the elements' crystals, with no correction. The quench is many orders of magnitude faster than any real melt's, and the glass has no hydrogen or pores, so a deposited film may be denser or lighter. This composition may crystallise or unmix when it is really melted. In tests r²SCAN-D3 lowered the potential's resting cells by 20 to 75 meV/atom, so the potential's structures are approximate.", "check_against_measurements": "None of these values has been checked against measurements.", "atoms_in_the_cell": {"As": 27, "Ga": 11, "S": 34, "Se": 10}, "shows_crystalline_order": false, "formation_energy_ev_per_atom": -0.218, "r2scan_gap_ev": 0.249, "r2scan_gap_without_tail_states_ev": 1.558, "hse06_gap_ev": 0.381, "hse06_gap_without_tail_states_ev": 2.046, "relaxation": {"converged": true, "steps": 17, "energy_change_ev": -1.715, "largest_force_left_ev_per_angstrom": 0.065}, "structure_from_the_learned_potential": {"cubic_cell_side_angstrom": 12.902, "positions_angstrom": {"As": [[3.794, 9.807, 10.492], [6.084, 5.908, 1.734], [6.066, 9.81, 5.312], [12.324, 9.476, 11.309], [3.791, 0.188, 8.418], [7.554, 9.866, 8.426], [5.91, 7.275, 5.274], [6.504, 0.992, 5.232], [9.446, 5.262, 0.867], [11.568, 6.446, 3.633], [12.835, 0.102, 3.897], [4.152, 4.562, 0.838], [9.983, 12.665, 9.51], [8.437, 10.001, 6.098], [10.409, 10.133, 9.644], [5.897, 3.496, 4.833], [10.754, 2.219, 7.005], [2.75, 1.011, 6.268], [9.349, 1.813, 3.157], [12.075, 9.947, 2.02], [1.87, 0.445, 10.943], [3.636, 12.453, 12.533], [1.078, 12.02, 6.02], [5.462, 11.78, 10.93], [7.358, 5.936, 12.46], [8.123, 7.386, 8.162], [0.825, 3.803, 11.296]], "Ga": [[3.247, 6.841, 3.135], [9.595, 8.568, 0.37], [7.469, 3.017, 7.941], [12.384, 7.927, 8.082], [7.32, 2.298, 0.835], [11.997, 5.278, 6.767], [2.613, 6.773, 10.237], [0.817, 8.817, 4.657], [10.425, 2.195, 12.039], [4.759, 4.915, 8.133], [0.049, 2.895, 1.891]], "S": [[7.555, 8.148, 12.299], [11.52, 4.126, 11.559], [11.384, 0.17, 7.763], [1.335, 7.93, 2.625], [5.89, 6.967, 7.578], [11.202, 7.652, 11.917], [0.994, 8.554, 9.734], [2.586, 5.246, 8.627], [8.287, 3.855, 2.392], [1.538, 2.53, 0.141], [10.067, 10.645, 1.229], [1.104, 1.996, 3.697], [11.056, 6.216, 8.603], [3.261, 1.855, 9.883], [4.842, 7.749, 1.737], [2.374, 10.377, 5.341], [7.659, 4.213, 5.984], [11.679, 9.849, 4.229], [10.687, 4.882, 4.93], [4.19, 3.684, 6.23], [11.354, 0.293, 11.173], [9.617, 2.989, 8.783], [1.988, 11.889, 9.155], [8.244, 2.606, 11.738], [0.685, 7.051, 6.294], [12.751, 3.207, 7.343], [6.115, 3.842, 9.548], [8.948, 7.775, 6.064], [6.719, 0.879, 7.457], [11.435, 9.943, 7.69], [4.605, 7.753, 10.837], [3.698, 7.209, 5.329], [7.917, 0.498, 2.104], [3.122, 4.569, 2.823]], "Se": [[12.455, 5.223, 1.787], [7.019, 11.195, 12.469], [4.338, 0.077, 4.729], [2.745, 10.245, 12.627], [5.293, 10.193, 7.553], [4.939, 2.304, 0.884], [11.039, 1.453, 1.419], [0.849, 11.781, 2.024], [9.35, 7.097, 2.444], [1.565, 5.931, 12.19]]}}, "structure_relaxed_by_dft": {"cubic_cell_side_angstrom": 12.902, "positions_angstrom": {"As": [[3.957, 10.14, 10.875], [5.996, 5.716, 0.93], [6.05, 9.766, 5.125], [12.281, 9.536, 11.123], [4.346, 0.1, 8.497], [7.509, 9.782, 8.381], [5.907, 7.222, 5.142], [6.483, 1.144, 5.418], [9.727, 5.105, 0.967], [11.609, 6.437, 3.642], [12.783, 0.098, 4.145], [3.97, 4.055, 0.671], [9.858, 12.691, 9.43], [8.429, 9.794, 6.06], [10.376, 10.19, 9.365], [5.892, 3.561, 4.922], [10.466, 2.379, 7.033], [2.965, 0.852, 6.497], [9.735, 1.965, 3.192], [12.233, 10.005, 1.896], [2.044, 0.292, 10.818], [3.357, 12.493, 12.89], [1.153, 11.966, 6.21], [5.555, 12.261, 11.602], [7.569, 6.224, 12.125], [7.841, 7.229, 8.147], [0.834, 3.896, 11.261]], "Ga": [[3.341, 6.771, 2.903], [9.768, 8.68, 0.325], [7.334, 3.258, 8.224], [12.255, 7.944, 7.877], [7.416, 2.051, 1.025], [11.971, 5.19, 6.758], [2.352, 6.894, 10.207], [0.838, 8.791, 4.531], [10.464, 2.13, 11.877], [4.503, 4.931, 8.063], [0.146, 2.763, 1.912]], "S": [[7.652, 8.417, 12.414], [11.503, 4.135, 11.57], [10.765, 0.151, 7.39], [1.416, 7.851, 2.552], [5.679, 6.967, 7.381], [11.294, 7.689, 11.888], [0.793, 8.606, 9.587], [2.391, 5.425, 8.556], [8.453, 3.789, 2.445], [1.563, 2.572, 0.112], [10.238, 10.743, 1.062], [1.069, 2.011, 3.821], [11.023, 6.226, 8.522], [3.658, 1.699, 9.964], [5.115, 7.569, 1.639], [2.353, 10.29, 5.373], [7.629, 4.179, 6.167], [11.695, 9.762, 4.098], [10.763, 4.812, 4.847], [4.042, 3.783, 6.144], [11.474, 0.387, 10.854], [9.437, 2.987, 8.967], [2.371, 11.363, 9.534], [8.225, 2.407, 11.901], [0.554, 7.069, 6.166], [12.584, 3.089, 7.41], [5.932, 4.259, 9.631], [8.843, 7.575, 6.143], [6.436, 1.088, 7.705], [11.421, 10.005, 7.422], [4.339, 8.047, 10.324], [3.692, 7.195, 5.096], [8.107, 0.553, 2.613], [3.173, 4.513, 2.68]], "Se": [[12.184, 5.112, 1.638], [6.905, 11.523, 0.296], [4.446, 0.093, 4.809], [2.764, 10.15, 12.89], [5.319, 10.231, 7.327], [5.058, 1.979, 1.304], [11.151, 1.375, 1.319], [0.796, 11.91, 2.211], [9.49, 7.115, 2.369], [1.601, 5.971, 12.247]]}}, "run_times": ["a learned potential's quench at 0.5 K/ps in LAMMPS, 4 melts to a run, 4 runs (399 to 401 atoms): 7,964 to 8,283 s each on 4 vCPUs (AMD EPYC).", "a learned potential's quench of 6 small cells in LAMMPS (79 atoms): 338 s on 4 vCPUs (AMD EPYC).", "r²SCAN-D3 relaxation, 6 runs (79 to 82 atoms): 131 to 479 s each on 16 vCPUs (AMD EPYC, Intel Xeon).", "r²SCAN-D3 single point, 6 runs (79 to 82 atoms): 9 to 12 s each on 16 vCPUs (AMD EPYC).", "HSE06 single point, 6 runs (79 to 82 atoms): 23 to 124 s each on 16 vCPUs (AMD EPYC, Intel Xeon)."]}